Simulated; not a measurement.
{"material": "C2/c Lu₂SiO₅(20-1) on F-43m BP(110)", "family": "junctions of semiconductors and insulators", "design": {"substrate": "BP", "film": "Lu2SiO5", "fit": 1}, "method": "One abrupt interface between two stoichiometric slabs in vacuum, at 0 K, with the film strained to the substrate. Indices are on the axes of each space group's standard setting. Each crystal was relaxed beforehand in r²SCAN+rVV10 in VASP. The learned potential PET-MAD ranked its faces and endings, and with D3 chose the arrangement, and but for magnetic metals and some other magnets set the film's thinning and inner displacements and each slab's far face, which DFT holds as they are. r²SCAN+rVV10 in our DFT code (PAW, 480 eV, dipole correction) relaxed up to 6 Å on each side of the interface, and the same atoms of each slab alone, for up to three pairs of endings. The values are those of the pair with the highest work of separation less the cost of its two cuts, which is the potential's less what the bare slabs gain in DFT. Band edges are those of the unstrained bulk crystals in HSE06, plus any spin–orbit shift from r²SCAN in VASP, lined up by the atoms' potentials in each slab's middle, and followed to the interface along any field there.", "check_against_measurements": {"summary": "The valence offsets were compared with published measurements on 103 pairs, whatever face was measured, and the conduction offsets on 40, many of them derived from measured gaps. They were 0.91 and 0.93 eV off (root mean square). Half of the valence offsets were within 0.38 eV, but 19 missed by over 1 eV, and the worst by 3.9 eV. Sorted afterwards, those with a face that is said to be made neutral by a partly filled plane, or with a warning of a field, did no better than predicting no change, and those with a gap of over 6 eV were about 1.2 eV off. The work and the dipole are unchecked. About a fifth of the library was added after this comparison: most of its magnets, ordered alloys and semimetals, every crystal of over 24 atoms, and those with Pr, Nd or a noble gas.", "properties": {"valence offset": {"bar": "missed, with a mean error in a change of 0.92 eV, against a bar of 0.35 and 1.76 for predicting no change", "least_change_taken_as_resolved": "0.95 eV"}, "conduction offset": {"bar": "missed, with a mean error in a change of 0.70 eV, against a bar of 0.35 and 1.42 for predicting no change", "least_change_taken_as_resolved": "0.95 eV"}}}, "known_limit": "Where our DFT code holds a lanthanide's 4f shell in the core, it uses pslibrary's PAW files with an added f projector. That projector was set by agreement with VASP, so a repeat in VASP isn't wholly independent. Our DFT code often warns that a k-mesh, which is shifted off Γ, lacks the crystal's symmetry. For 107 bulk crystals with that warning, the HSE06 gaps were within 0.1 eV of VASP's. Its effect on the slabs is untested.", "warnings": ["The 4f electrons of Lu are held in the core, as for a trivalent atom, by pslibrary's PAW files with an added f projector that was set by agreement with VASP.", "Only those faces of Lu₂SiO₅ that have small cells were tried, so it may have one of lower energy.", "Nothing tests how far the two crystals would react in time, or whether this interface could be grown. Other faces, endings or oxygen contents can give very different values."], "substrate": {"formula": "BP", "space_group": "F-43m", "lattice_lengths_A": [4.527, 4.527, 4.527], "face": "(110)", "cells_in_the_ending": 1, "outer_planes_before_relaxing": "BP, BP at 1.6 Å", "on_the_relaxed_bare_face": "each element's outermost atom lies at a depth of 0.0 Å for P and 0.5 Å for B", "hse06_gap_eV": 1.95, "r2scan_rvv10_gap_without_spin_orbit_coupling_eV": 1.38, "spin_orbit_coupling_included": false, "bare_ionisation_energy_eV": 6.09, "bare_electron_affinity_eV": 4.14}, "film": {"formula": "Lu2SiO5", "space_group": "C2/c", "lattice_lengths_A": [14.141, 6.564, 10.09], "face": "(20-1)", "cells_in_the_ending": 1, "outer_planes_before_relaxing": "O, LuO at 1.1 Å, LuSiO at 1.4 Å, O₂ at 1.6 Å", "on_the_relaxed_bare_face": "each element's outermost atom lies at a depth of 0.0 Å for O, 0.9 Å for Lu and 1.0 Å for Si", "note": "The lattice lengths are the unstrained crystal's, and the bare levels the strained film's.", "hse06_gap_eV": 6.52, "r2scan_rvv10_gap_without_spin_orbit_coupling_eV": 5.37, "spin_orbit_coupling_included": true, "bare_ionisation_energy_eV": 7.6, "bare_electron_affinity_eV": 1.08}, "fit": "1 cell of Lu₂SiO₅(20-1) on 4 of BP(110), with [010] along [1-10], in 58.0 Å² and 208 atoms; the film is strained by +3.9% and −2.5% in the plane and −0.2% along its normal", "values": {"valence_offset_eV": -3.47, "conduction_offset_eV": 1.1, "work_of_separation_J_per_m2": 1.22, "shortest_distance_across_A": 1.48, "interface_dipole_eV": -1.96, "alignment": "straddling (type I), with the lower conduction edge in BP and the higher valence edge in BP"}, "standard_errors": {}, "definitions": {"valence_offset_eV": "The film's valence edge less the substrate's.", "conduction_offset_eV": "The film's conduction edge less the substrate's.", "work_of_separation_J_per_m2": "The energy to part the interface into two relaxed slabs, with the film still strained.", "shortest_distance_across_A": "The shortest distance between an atom of the substrate and one of the film.", "interface_dipole_eV": "How far joining raises the film's levels against the substrate's, from where a common vacuum level puts them."}, "search": ["the learned potential PET-MAD, with D3's dispersion, relaxed 32 placings, and has a work of separation of 1.29 J/m² for this one", "BP ends, before relaxing and in one cell of its face, in BP, BP at 1.6 Å", "Lu₂SiO₅ ends, before relaxing and in one cell of its face, in O, LuO at 1.1 Å, LuSiO at 1.4 Å, O₂ at 1.6 Å"], "other_endings": [], "bonding": "shortest distance across 1.48 Å (O–B, the film's atom first); contacts within 1.17 times their covalent radii and 0.7 Å of both atoms' shortest: O–B 3.5 per nm² at 1.48–1.50 Å, Lu–P 6.9 per nm² at 2.74–3.22 Å, Lu–B 1.7 per nm² at 2.75 Å", "structure": {"cell_A": [[-6.402, 0.0, 0.0], [-3.201, -9.054, 0.0], [0.0, 0.0, 56.0]], "symbols": "B P B P B P B P B P B P B P B P B P B P B P B P B P B P B P B P B P B P B P B P B P B P B P B P B P B P B P B P B P B P B P B P B P B P B P B P B P B P B P B P B P B P B P B P B P B P B P B P B P B P B P B P B P B P B P B P O O Lu O Si Lu O O O O Lu Si O Lu O O O O Lu O Si Lu O O O O Lu Si O Lu O O O O Lu O Si Lu O O O O Lu Si O Lu O O O O Lu O Si Lu O O O O Lu Si O Lu O O O O Lu O Si Lu O O O O Lu Si O Lu O O O O Lu O Si Lu O O O O Lu Si O Lu O O", "substrate_atoms": 112, "positions_from_the_learned_potential_A": [[-4.8, -2.5, 7.15], [-6.4, -3.44, 6.68], [-6.4, -4.52, 8.39], [-4.8, -1.1, 8.42], [-4.8, -2.26, 10.03], [-6.4, -3.4, 10.02], [-6.4, -4.53, 11.62], [-4.8, -1.13, 11.62], [-4.8, -2.26, 13.22], [-6.4, -3.4, 13.22], [-6.4, -4.53, 14.82], [-4.8, -1.13, 14.82], [-4.8, -2.26, 16.42], [-6.4, -3.4, 16.42], [-6.4, -4.53, 18.02], [-4.8, -1.13, 18.02], [-4.8, -2.26, 19.62], [-6.4, -3.4, 19.62], [-6.4, -4.53, 21.22], [-4.8, -1.13, 21.22], [-4.8, -2.27, 22.81], [-6.4, -3.4, 22.84], [-6.41, -4.52, 24.48], [-4.81, -1.14, 24.4], [-4.82, -2.26, 26.0], [-6.39, -3.4, 26.13], [-6.27, -4.56, 27.83], [-4.87, -1.14, 27.59], [-1.6, -2.5, 7.15], [-3.2, -3.44, 6.68], [-3.2, -4.52, 8.39], [-1.6, -1.1, 8.42], [-1.6, -2.26, 10.03], [-3.2, -3.4, 10.02], [-3.2, -4.53, 11.62], [-1.6, -1.13, 11.62], [-1.6, -2.26, 13.22], [-3.2, -3.4, 13.22], [-3.2, -4.53, 14.82], [-1.6, -1.13, 14.82], [-1.6, -2.26, 16.42], [-3.2, -3.4, 16.42], [-3.2, -4.53, 18.02], [-1.6, -1.13, 18.02], [-1.6, -2.26, 19.62], [-3.2, -3.4, 19.62], [-3.2, -4.53, 21.22], [-1.6, -1.13, 21.22], [-1.6, -2.27, 22.82], [-3.2, -3.39, 22.81], [-3.2, -4.52, 24.41], [-1.59, -1.15, 24.43], [-1.59, -2.25, 26.05], [-3.21, -3.34, 26.01], [-3.19, -4.74, 27.26], [-1.65, -1.13, 27.71], [-4.8, -7.02, 7.15], [-6.4, -7.97, 6.68], [-6.4, -9.05, 8.39], [-4.8, -5.63, 8.42], [-4.8, -6.79, 10.03], [-6.4, -7.93, 10.02], [-3.2, 0.0, 11.62], [-4.8, -5.66, 11.62], [-4.8, -6.79, 13.22], [-6.4, -7.92, 13.22], [-3.2, 0.0, 14.82], [-4.8, -5.66, 14.82], [-4.8, -6.79, 16.42], [-6.4, -7.92, 16.42], [-3.2, 0.0, 18.02], [-4.8, -5.66, 18.02], [-4.8, -6.79, 19.62], [-6.4, -7.92, 19.62], [-3.2, 0.0, 21.22], [-4.8, -5.66, 21.22], [-4.81, -6.78, 22.83], [-6.4, -7.92, 22.83], [-3.2, -0.02, 24.43], [-4.81, -5.65, 24.43], [-4.82, -6.82, 26.0], [-6.41, -7.93, 26.02], [-6.53, -8.98, 27.7], [-4.73, -5.81, 27.67], [-8.0, -7.02, 7.15], [-3.2, -7.97, 6.68], [-3.2, -9.05, 8.39], [-8.0, -5.63, 8.42], [-8.0, -6.79, 10.03], [-3.2, -7.93, 10.02], [0.0, 0.0, 11.62], [-8.0, -5.66, 11.62], [-8.0, -6.79, 13.22], [-3.2, -7.92, 13.22], [0.0, 0.0, 14.82], [-8.0, -5.66, 14.82], [-8.0, -6.79, 16.42], [-3.2, -7.92, 16.42], [0.0, 0.0, 18.02], [-8.0, -5.66, 18.02], [-8.0, -6.79, 19.62], [-3.2, -7.92, 19.62], [0.0, 0.0, 21.22], [-8.0, -5.66, 21.22], [-8.0, -6.79, 22.82], [-3.2, -7.91, 22.81], [-6.4, -0.0, 24.4], [-8.01, -5.65, 24.41], [-7.98, -6.8, 26.0], [-3.21, -7.88, 25.99], [-6.48, -0.22, 27.26], [-7.97, -5.58, 27.53], [-1.7, -1.77, 49.32], [-5.47, -6.84, 48.8], [-3.45, -6.23, 48.41], [-3.38, -8.48, 48.46], [-1.35, -2.92, 48.29], [-5.43, -9.0, 48.2], [-2.32, -4.27, 48.46], [-4.29, -0.73, 47.86], [-1.93, -2.23, 46.87], [-8.15, -7.1, 47.32], [-4.09, -2.94, 47.38], [-8.6, -8.7, 47.38], [-6.23, -3.47, 47.95], [-6.45, -5.78, 47.26], [-4.36, -5.16, 46.86], [-5.82, -7.85, 46.27], [-6.01, -0.13, 45.95], [-4.59, -2.82, 45.36], [-6.79, -2.12, 45.18], [-6.54, -4.91, 45.08], [-5.71, -8.21, 44.71], [-4.4, -5.04, 44.7], [-1.93, -0.65, 44.44], [-2.45, -5.95, 44.52], [-4.74, -7.12, 43.98], [-1.87, -3.34, 44.05], [-9.17, -8.1, 43.97], [-7.76, -4.88, 43.98], [-7.02, -8.2, 43.75], [-3.57, -1.94, 43.62], [-5.78, -1.26, 43.45], [-4.21, -3.97, 42.84], [-7.41, -5.31, 42.46], [-8.98, -8.03, 41.86], [-6.77, -7.35, 41.68], [-3.81, -1.08, 41.55], [-4.55, -4.4, 41.32], [-5.97, -1.19, 41.33], [-5.09, -5.95, 41.17], [-1.53, -2.16, 41.15], [-5.57, -3.32, 40.68], [-5.23, -8.59, 40.67], [-7.55, -4.3, 40.51], [-2.56, -1.08, 40.52], [-3.3, -4.4, 40.29], [-3.54, -7.18, 40.16], [-7.74, -6.51, 39.98], [-6.1, -0.17, 39.38], [-2.91, -1.51, 39.0], [-7.74, -4.22, 38.39], [-3.55, -3.54, 38.22], [-3.3, -6.33, 38.09], [-5.77, -0.59, 37.86], [-7.55, -6.43, 37.86], [-5.23, -2.14, 37.71], [-5.58, -7.41, 37.69], [-7.94, -8.56, 37.22], [-5.09, -4.78, 37.21], [-2.77, -0.49, 37.06], [-4.55, -6.32, 37.06], [-0.62, -0.59, 36.83], [-6.78, -3.38, 36.7], [-2.58, -2.7, 36.53], [-7.41, -5.41, 35.92], [-4.21, -6.75, 35.54], [-2.58, -0.41, 34.94], [-3.57, -8.79, 34.76], [-7.01, -2.52, 34.63], [-7.76, -5.84, 34.41], [-2.75, -2.67, 34.42], [-8.25, -7.38, 34.28], [-4.72, -3.56, 34.16], [-2.42, -4.81, 33.73], [-5.31, -0.94, 33.65], [-4.38, -5.73, 33.57], [-5.8, -2.51, 33.53], [-6.5, -5.75, 33.38], [-6.74, -8.65, 33.25], [-4.5, -7.89, 32.95], [-3.0, -1.65, 32.56], [-6.19, -2.94, 32.02], [-4.69, -5.57, 31.33], [-6.85, -4.98, 31.3], [-6.66, -7.6, 31.3], [-2.69, -2.02, 31.04], [-4.48, -7.78, 30.8], [-1.97, -3.49, 30.77], [-8.92, -8.77, 30.31], [-1.68, -0.85, 30.57], [-8.48, -6.22, 30.27], [-6.2, -1.89, 29.94], [-7.73, -7.69, 30.07], [-4.06, -2.34, 30.24], [-3.68, -4.49, 29.84], [-6.07, -4.01, 29.2], [-6.67, -8.11, 28.88]], "relaxed_positions_A": [[-4.8, -2.5, 7.15], [-6.4, -3.44, 6.68], [-6.4, -4.52, 8.39], [-4.8, -1.1, 8.42], [-4.8, -2.26, 10.03], [-6.4, -3.4, 10.02], [-6.4, -4.53, 11.62], [-4.8, -1.13, 11.62], [-4.8, -2.26, 13.22], [-6.4, -3.4, 13.22], [-6.4, -4.53, 14.82], [-4.8, -1.13, 14.82], [-4.8, -2.26, 16.42], [-6.4, -3.4, 16.42], [-6.4, -4.53, 18.02], [-4.8, -1.13, 18.02], [-4.8, -2.26, 19.62], [-6.4, -3.4, 19.62], [-6.4, -4.53, 21.22], [-4.8, -1.13, 21.22], [-4.8, -2.26, 22.82], [-6.4, -3.39, 22.85], [-6.41, -4.51, 24.49], [-4.8, -1.13, 24.41], [-4.81, -2.25, 25.99], [-6.37, -3.4, 26.15], [-6.29, -4.56, 27.84], [-4.86, -1.16, 27.61], [-1.6, -2.5, 7.15], [-3.2, -3.44, 6.68], [-3.2, -4.52, 8.39], [-1.6, -1.1, 8.42], [-1.6, -2.26, 10.03], [-3.2, -3.4, 10.02], [-3.2, -4.53, 11.62], [-1.6, -1.13, 11.62], [-1.6, -2.26, 13.22], [-3.2, -3.4, 13.22], [-3.2, -4.53, 14.82], [-1.6, -1.13, 14.82], [-1.6, -2.26, 16.42], [-3.2, -3.4, 16.42], [-3.2, -4.53, 18.02], [-1.6, -1.13, 18.02], [-1.6, -2.26, 19.62], [-3.2, -3.4, 19.62], [-3.2, -4.53, 21.22], [-1.6, -1.13, 21.22], [-1.6, -2.26, 22.83], [-3.2, -3.39, 22.82], [-3.2, -4.53, 24.41], [-1.59, -1.13, 24.43], [-1.56, -2.24, 26.05], [-3.19, -3.31, 26.01], [-3.15, -4.75, 27.2], [-1.65, -1.15, 27.75], [-4.8, -7.02, 7.15], [-6.4, -7.97, 6.68], [-6.4, -9.05, 8.39], [-4.8, -5.63, 8.42], [-4.8, -6.79, 10.03], [-6.4, -7.93, 10.02], [-3.2, 0.0, 11.62], [-4.8, -5.66, 11.62], [-4.8, -6.79, 13.22], [-6.4, -7.92, 13.22], [-3.2, 0.0, 14.82], [-4.8, -5.66, 14.82], [-4.8, -6.79, 16.42], [-6.4, -7.92, 16.42], [-3.2, 0.0, 18.02], [-4.8, -5.66, 18.02], [-4.8, -6.79, 19.62], [-6.4, -7.92, 19.62], [-3.2, 0.0, 21.22], [-4.8, -5.66, 21.22], [-4.81, -6.78, 22.82], [-6.4, -7.92, 22.83], [-3.2, -0.0, 24.44], [-4.81, -5.64, 24.43], [-4.82, -6.82, 25.97], [-6.42, -7.93, 26.06], [-6.51, -8.99, 27.73], [-4.73, -5.79, 27.64], [-8.0, -7.02, 7.15], [-3.2, -7.97, 6.68], [-3.2, -9.05, 8.39], [-8.0, -5.63, 8.42], [-8.0, -6.79, 10.03], [-3.2, -7.93, 10.02], [0.0, 0.0, 11.62], [-8.0, -5.66, 11.62], [-8.0, -6.79, 13.22], [-3.2, -7.92, 13.22], [0.0, 0.0, 14.82], [-8.0, -5.66, 14.82], [-8.0, -6.79, 16.42], [-3.2, -7.92, 16.42], [0.0, 0.0, 18.02], [-8.0, -5.66, 18.02], [-8.0, -6.79, 19.62], [-3.2, -7.92, 19.62], [0.0, 0.0, 21.22], [-8.0, -5.66, 21.22], [-8.0, -6.78, 22.83], [-3.2, -7.91, 22.82], [-6.4, -0.01, 24.39], [-8.0, -5.65, 24.43], [-8.01, -6.8, 26.02], [-3.22, -7.88, 25.98], [-6.47, -0.22, 27.25], [-7.97, -5.62, 27.65], [-1.73, -1.89, 49.32], [-5.5, -6.96, 48.8], [-3.48, -6.35, 48.4], [-3.42, -8.6, 48.46], [-1.38, -3.04, 48.28], [-5.47, -9.12, 48.2], [-2.36, -4.39, 48.46], [-4.33, -0.85, 47.86], [-1.97, -2.35, 46.87], [-8.19, -7.22, 47.32], [-4.13, -3.06, 47.38], [-8.63, -8.81, 47.38], [-6.27, -3.58, 47.94], [-6.49, -5.89, 47.26], [-4.39, -5.28, 46.86], [-5.85, -7.96, 46.27], [-6.04, -0.25, 45.95], [-4.62, -2.94, 45.36], [-6.82, -2.23, 45.18], [-6.57, -5.03, 45.08], [-5.74, -8.32, 44.71], [-4.44, -5.16, 44.7], [-1.97, -0.77, 44.44], [-2.48, -6.06, 44.52], [-4.77, -7.24, 43.98], [-1.9, -3.46, 44.05], [-9.21, -8.22, 43.97], [-7.79, -5.0, 43.98], [-7.06, -8.32, 43.75], [-3.61, -2.06, 43.62], [-5.81, -1.38, 43.45], [-4.24, -4.09, 42.84], [-7.44, -5.43, 42.46], [-9.01, -8.15, 41.85], [-6.8, -7.47, 41.68], [-3.85, -1.2, 41.55], [-4.58, -4.52, 41.32], [-6.0, -1.31, 41.33], [-5.12, -6.07, 41.17], [-1.57, -2.28, 41.15], [-5.61, -3.44, 40.68], [-5.26, -8.71, 40.67], [-7.58, -4.41, 40.51], [-2.6, -1.2, 40.52], [-3.33, -4.52, 40.29], [-3.58, -7.3, 40.16], [-7.77, -6.63, 39.98], [-6.14, -0.29, 39.38], [-2.94, -1.63, 39.0], [-7.78, -4.34, 38.39], [-3.58, -3.66, 38.22], [-3.34, -6.45, 38.09], [-5.8, -0.71, 37.86], [-7.59, -6.55, 37.86], [-5.26, -2.26, 37.71], [-5.62, -7.53, 37.69], [-7.98, -8.68, 37.22], [-5.12, -4.9, 37.21], [-2.8, -0.61, 37.05], [-4.59, -6.44, 37.06], [-0.65, -0.71, 36.83], [-6.81, -3.5, 36.7], [-2.61, -2.82, 36.53], [-7.45, -5.53, 35.92], [-4.24, -6.87, 35.54], [-2.61, -0.53, 34.94], [-3.6, -8.91, 34.76], [-7.05, -2.64, 34.63], [-7.8, -5.95, 34.4], [-2.78, -2.79, 34.43], [-8.29, -7.5, 34.28], [-4.75, -3.67, 34.17], [-2.5, -4.92, 33.79], [-5.35, -1.05, 33.68], [-4.43, -5.85, 33.57], [-5.82, -2.62, 33.54], [-6.54, -5.81, 33.37], [-6.79, -8.79, 33.3], [-4.54, -8.02, 33.0], [-3.06, -1.76, 32.6], [-6.18, -3.04, 32.02], [-4.71, -5.73, 31.34], [-6.83, -5.04, 31.29], [-6.67, -7.86, 31.36], [-2.69, -2.17, 31.09], [-4.53, -7.97, 30.89], [-2.04, -3.67, 30.93], [-8.97, -8.85, 30.27], [-1.62, -1.04, 30.66], [-8.43, -6.32, 30.43], [-6.13, -1.98, 29.96], [-7.74, -7.8, 30.12], [-4.04, -2.47, 30.25], [-3.66, -4.65, 29.9], [-6.08, -4.08, 29.25], [-6.64, -8.14, 28.94]], "largest_force_eV_per_A": 0.058}, "run_times": ["structure search with the learned potential PET-MAD and D3 (208 atoms): 690 s on 16 vCPUs (AMD EPYC).", "r²SCAN+rVV10 potentials and edges of a bulk crystal in our DFT code (2 atoms): 6 s on 16 vCPUs (Intel Xeon).", "HSE06 band edges of a bulk crystal in our DFT code (2 atoms): 7 s on 16 vCPUs (Intel Xeon).", "r²SCAN+rVV10 potentials and edges of a bulk crystal in our DFT code (32 atoms): 26 s on 16 vCPUs (AMD EPYC).", "HSE06 band edges of a bulk crystal in our DFT code (32 atoms): 62 s on 60 vCPUs (AMD EPYC).", "r²SCAN+rVV10 relaxation of a slab in our DFT code, 2 runs (96 to 208 atoms): 275 to 3,485 s each on 16 vCPUs (AMD EPYC).", "r²SCAN+rVV10 single point of a slab in our DFT code, 2 runs (96 to 208 atoms): 219 to 1,150 s each on 16 vCPUs (AMD EPYC).", "r²SCAN+rVV10 relaxation of a slab in our DFT code (112 atoms): 51 s on 16 vCPUs (AMD EPYC).", "r²SCAN+rVV10 single point of a slab in our DFT code (112 atoms): 73 s on 16 vCPUs (AMD EPYC)."]}